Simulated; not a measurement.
{"material": "Fm-3m PbTe(100) on Pn-3m SiC₂N₄(100)", "family": "junctions of semiconductors and insulators", "design": {"substrate": "SiC2N4", "film": "PbTe", "fit": 1}, "method": "One abrupt interface between two stoichiometric slabs in vacuum, at 0 K, with the film strained to the substrate. Indices are on the axes of each space group's standard setting. Each crystal was relaxed beforehand in r²SCAN+rVV10 in VASP. The learned potential PET-MAD ranked its faces and endings, and with D3 chose the arrangement, and but for magnetic metals and some other magnets set the film's thinning and inner displacements and each slab's far face, which DFT holds as they are. r²SCAN+rVV10 in our DFT code (PAW, 480 eV, dipole correction) relaxed up to 6 Å on each side of the interface, and the same atoms of each slab alone, for up to three pairs of endings. The values are those of the pair with the highest work of separation less the cost of its two cuts, which is the potential's less what the bare slabs gain in DFT. Band edges are those of the unstrained bulk crystals in HSE06, plus any spin–orbit shift, lined up by the atoms' potentials in each slab's middle, and followed to the interface along any field there. The spin–orbit shifts of PbTe are HSE06's own, on that build. They're how far the whole zone's edges move, against the mean potential, when the coupling is turned on.", "check_against_measurements": {"summary": "The valence offsets were compared with published measurements on 103 pairs, whatever face was measured, and the conduction offsets on 40, many of them derived from measured gaps. They were 0.91 and 0.93 eV off (root mean square). Half of the valence offsets were within 0.38 eV, but 19 missed by over 1 eV, and the worst by 3.9 eV. Sorted afterwards, those with a face that is said to be made neutral by a partly filled plane, or with a warning of a field, did no better than predicting no change, and those with a gap of over 6 eV were about 1.2 eV off. The work and the dipole are unchecked. About a fifth of the library was added after this comparison: most of its magnets, ordered alloys and semimetals, every crystal of over 24 atoms, and those with Pr, Nd or a noble gas.", "properties": {"valence offset": {"bar": "missed, with a mean error in a change of 0.92 eV, against a bar of 0.35 and 1.76 for predicting no change", "least_change_taken_as_resolved": "0.95 eV"}, "conduction offset": {"bar": "missed, with a mean error in a change of 0.70 eV, against a bar of 0.35 and 1.42 for predicting no change", "least_change_taken_as_resolved": "0.95 eV"}}}, "known_limit": "Our DFT code often warns that a k-mesh, which is shifted off Γ, lacks the crystal's symmetry. For 107 bulk crystals with that warning, the HSE06 gaps were within 0.1 eV of VASP's. Its effect on the slabs is untested.", "warnings": ["Nothing tests how far the two crystals would react in time, or whether this interface could be grown. Other faces, endings or oxygen contents can give very different values."], "caution": "Some of these results are doubtful; see the notes after them.", "substrate": {"formula": "SiC2N4", "space_group": "Pn-3m", "lattice_lengths_A": [6.639, 6.639, 6.639], "face": "(100)", "cells_in_the_ending": 1, "outer_planes_before_relaxing": "N, C at 0.7 Å, N at 1.4 Å, Si at 2.4 Å (the cut goes through a plane of N₂, and leaves it partly filled, with N)", "on_the_relaxed_bare_face": "each element's outermost atom lies at a depth of 0.0 Å for N, 0.2 Å for C and 1.3 Å for Si", "hse06_gap_eV": 5.56, "r2scan_rvv10_gap_without_spin_orbit_coupling_eV": 4.79, "spin_orbit_coupling_included": false, "bare_ionisation_energy_eV": 9.08, "bare_electron_affinity_eV": 3.51}, "film": {"formula": "PbTe", "space_group": "Fm-3m", "lattice_lengths_A": [6.508, 6.508, 6.508], "face": "(100)", "cells_in_the_ending": 1, "outer_planes_before_relaxing": "PbTe, PbTe at 3.3 Å", "on_the_relaxed_bare_face": "each element's outermost atom lies at a depth of 0.0 Å for Te and 0.1 Å for Pb", "note": "The lattice lengths are the unstrained crystal's, and the bare levels the strained film's.", "hse06_gap_eV": 0.2, "r2scan_rvv10_gap_without_spin_orbit_coupling_eV": 1.03, "spin_orbit_coupling_included": true, "bare_ionisation_energy_eV": 4.75, "bare_electron_affinity_eV": 4.55}, "fit": "2 cells of PbTe(100) on 1 of SiC₂N₄(100), with [010] along [010], in 44.1 Å² and 70 atoms; the film is strained by +2.0% and +2.0% in the plane and −0.1% along its normal", "values": {"valence_offset_eV": 2.24, "conduction_offset_eV": -3.12, "work_of_separation_J_per_m2": 0.33, "shortest_distance_across_A": 2.34, "interface_dipole_eV": -2.08, "alignment": "straddling (type I), with the lower conduction edge in PbTe and the higher valence edge in PbTe"}, "standard_errors": {}, "definitions": {"valence_offset_eV": "The film's valence edge less the substrate's.", "conduction_offset_eV": "The film's conduction edge less the substrate's.", "work_of_separation_J_per_m2": "The energy to part the interface into two relaxed slabs, with the film still strained.", "shortest_distance_across_A": "The shortest distance between an atom of the substrate and one of the film.", "interface_dipole_eV": "How far joining raises the film's levels against the substrate's, from where a common vacuum level puts them."}, "search": ["the learned potential PET-MAD, with D3's dispersion, relaxed 32 placings, and has a work of separation of 0.53 J/m² for this one", "SiC₂N₄ ends, before relaxing and in one cell of its face, in N, C at 0.7 Å, N at 1.4 Å, Si at 2.4 Å (the cut goes through a plane of N₂, and leaves it partly filled, with N)", "PbTe ends, before relaxing and in one cell of its face, in PbTe, PbTe at 3.3 Å"], "other_endings": [], "bonding": "shortest distance across 2.34 Å (Pb–N, the film's atom first); contacts within 1.17 times their covalent radii and 0.7 Å of both atoms' shortest: Pb–N 2.3 per nm² at 2.34 Å, Pb–Si 2.3 per nm² at 2.87 Å", "structure": {"cell_A": [[6.639, 0.0, 0.0], [0.0, 6.639, 0.0], [0.0, 0.0, 56.0]], "symbols": "N C N Si N N C C N N Si N N C C N N Si N N C C N N Si N N C C N N Si N N C C N N Si N C N Pb Te Pb Te Pb Te Pb Te Pb Te Pb Te Pb Te Pb Te Pb Te Pb Te Pb Te Pb Te Pb Te Pb Te", "substrate_atoms": 42, "positions_from_the_learned_potential_A": [[6.25, 0.35, 7.6], [5.96, 1.15, 8.42], [5.72, 2.09, 9.28], [4.47, 2.38, 10.23], [3.15, 1.41, 10.47], [4.36, 3.82, 11.09], [2.1, 1.26, 11.06], [5.11, 4.78, 11.24], [1.06, 1.09, 11.61], [5.75, 5.76, 11.42], [0.05, 0.04, 12.49], [5.67, 0.97, 13.42], [0.97, 5.67, 13.42], [4.98, 1.66, 14.12], [1.66, 4.98, 14.12], [4.29, 2.35, 14.81], [2.35, 4.29, 14.81], [3.32, 3.32, 15.78], [2.35, 2.35, 16.74], [4.29, 4.29, 16.74], [1.66, 1.66, 17.44], [4.98, 4.98, 17.44], [0.97, 0.97, 18.13], [5.67, 5.67, 18.13], [0.0, 0.0, 19.1], [5.67, 0.97, 20.06], [0.97, 5.67, 20.06], [4.98, 1.66, 20.76], [1.66, 4.98, 20.76], [4.29, 2.35, 21.45], [2.35, 4.29, 21.45], [3.34, 3.34, 22.37], [2.35, 2.4, 23.41], [4.35, 4.31, 23.34], [1.6, 1.53, 23.7], [5.33, 4.56, 23.96], [0.75, 0.67, 23.97], [6.33, 4.78, 24.64], [0.96, 5.84, 24.71], [2.32, 5.54, 25.52], [2.79, 4.45, 26.01], [3.32, 3.49, 26.44], [3.6, 3.45, 48.25], [3.6, 0.1, 48.4], [3.61, 0.11, 45.3], [3.61, 3.42, 45.2], [3.6, 3.43, 41.88], [3.6, 0.11, 41.88], [3.6, 0.11, 38.63], [3.6, 3.43, 38.63], [3.6, 3.43, 35.38], [3.6, 0.11, 35.38], [3.6, 0.04, 31.94], [3.61, 3.44, 32.2], [3.6, 3.25, 28.83], [3.65, 0.07, 28.86], [0.28, 0.13, 48.25], [0.28, 3.42, 48.4], [0.29, 3.43, 45.3], [0.29, 0.1, 45.2], [0.28, 0.11, 41.88], [0.28, 3.43, 41.88], [0.28, 3.43, 38.63], [0.28, 0.11, 38.63], [0.28, 0.11, 35.38], [0.28, 3.43, 35.38], [0.24, 3.42, 31.93], [0.31, 0.12, 32.05], [0.16, 6.61, 28.98], [0.24, 3.47, 28.85]], "relaxed_positions_A": [[6.25, 0.35, 7.6], [5.96, 1.15, 8.42], [5.72, 2.09, 9.28], [4.47, 2.38, 10.23], [3.15, 1.41, 10.47], [4.36, 3.82, 11.09], [2.1, 1.26, 11.06], [5.11, 4.78, 11.24], [1.06, 1.09, 11.61], [5.75, 5.76, 11.42], [0.05, 0.04, 12.49], [5.67, 0.97, 13.42], [0.97, 5.67, 13.42], [4.98, 1.66, 14.12], [1.66, 4.98, 14.12], [4.29, 2.35, 14.81], [2.35, 4.29, 14.81], [3.32, 3.32, 15.78], [2.35, 2.35, 16.74], [4.29, 4.29, 16.74], [1.66, 1.66, 17.44], [4.98, 4.98, 17.44], [0.97, 0.97, 18.13], [5.67, 5.67, 18.13], [0.0, 0.0, 19.1], [5.67, 0.97, 20.06], [0.97, 5.67, 20.06], [4.98, 1.66, 20.76], [1.66, 4.98, 20.76], [4.29, 2.35, 21.45], [2.35, 4.29, 21.45], [3.34, 3.34, 22.42], [2.36, 2.36, 23.37], [4.37, 4.33, 23.31], [1.63, 1.77, 24.1], [5.01, 5.03, 24.03], [0.82, 1.2, 24.82], [5.64, 5.81, 24.73], [0.5, 6.27, 25.33], [1.73, 5.21, 25.14], [2.48, 4.35, 25.65], [3.23, 3.51, 26.03], [3.63, 3.33, 47.57], [3.63, -0.02, 47.72], [3.64, -0.01, 44.62], [3.63, 3.3, 44.52], [3.63, 3.31, 41.21], [3.63, -0.01, 41.21], [3.63, -0.01, 37.96], [3.63, 3.31, 37.96], [3.63, 3.31, 34.71], [3.63, -0.01, 34.71], [3.55, -0.1, 31.36], [3.59, 3.32, 31.59], [3.54, 3.1, 28.32], [3.54, -0.06, 28.24], [0.31, 0.01, 47.57], [0.31, 3.3, 47.72], [0.32, 3.31, 44.62], [0.31, -0.02, 44.52], [0.31, -0.01, 41.21], [0.31, 3.31, 41.21], [0.31, 3.31, 37.96], [0.31, -0.01, 37.96], [0.31, -0.01, 34.71], [0.31, 3.31, 34.71], [0.14, 3.23, 31.34], [0.29, -0.0, 31.14], [-0.16, 6.19, 28.12], [0.11, 3.23, 28.22]], "largest_force_eV_per_A": 0.038}, "notes_on_the_results": {"warnings": ["Alone, the slab of SiC₂N₄ has states deep in its gap, as a face that isn't fully reconstructed does. Its bare levels, the dipole and the work may therefore be far from a real surface's, and so may the line-up where the crystals hardly bond.", "Spin–orbit coupling may close or invert PbTe's gap, so its edges may be out by a few tenths of an eV.", "The joined cell has rearranged, moving an atom of N in SiC₂N₄ by 2.4 Å, and another search could end elsewhere.", "Alone, the slab of SiC₂N₄ has rearranged, moving an atom of N by 2.8 Å. Its bare levels are that slab's, and the work is measured against it.", "The comparison with measurements had no search of the whole zone, and took every spin–orbit shift from r²SCAN, so it doesn't test how the edges of PbTe are found here."]}, "run_times": ["structure search with the learned potential PET-MAD and D3 (70 atoms): 228 s on 16 vCPUs (AMD EPYC).", "r²SCAN+rVV10 potentials and edges of a bulk crystal in our DFT code, 2 runs (2 to 14 atoms): 5 to 8 s each on 16 vCPUs (AMD EPYC, Intel Xeon).", "HSE06 band edges of a bulk crystal in our DFT code, 2 runs (2 to 14 atoms): 7 s each on 16 vCPUs (AMD EPYC).", "r²SCAN+rVV10 relaxation of a slab in our DFT code, 5 runs (28 to 70 atoms): 36 to 1,362 s each on 16 vCPUs (AMD EPYC, Intel Xeon).", "r²SCAN+rVV10 single point of a slab in our DFT code, 3 runs (28 to 70 atoms): 16 to 81 s each on 16 vCPUs (AMD EPYC).", "HSE06 band edges of SiC₂N₄, at listed points and over the zone, in our DFT code (14 atoms): 13 s on 16 vCPUs (AMD EPYC).", "HSE06 band edges of PbTe, at listed points and over the zone, in our DFT code (2 atoms): 8 s on 16 vCPUs (AMD EPYC).", "HSE06 band edges of PbTe over the zone, without and with spin–orbit coupling, each started from r²SCAN, in our DFT code (2 atoms): 23 s on 16 vCPUs (Intel Xeon)."]}